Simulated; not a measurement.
{"subject": "Diffusion of C as an interstitial along the coincidence interface of Al3Sc(111) with Ru(0001)", "series": ["Interstitials diffusing along the coincidence interface of Al3Sc(111) with Ru(0001), in which the moving element changes", "Diffusion of C as an interstitial along interfaces of Al3Sc (L12), in which the liner or cap changes"], "method": "Plane-wave PAW r²SCAN, at a cutoff of 450 eV, with no spin–orbit coupling, zero-point energy, tunnelling or entropy. The periodic cell has 124 sites and one defect, 10.0 Å from its images. Its size is fixed, as are the atoms at its second interface, 14.1 Å away through the Al3Sc and 8.4 Å on the other side. The perfect crystal's cell has 108 sites, and meshes that are about as dense. A learned potential proposed the defect's forms and the hops between them, some of several atoms at once, from 4.5 Å into the Al3Sc, where heights are negative, to 1.0 Å beyond the interface. The guest wasn't tried on the sites of the Ru or inside that, where it may lie lower. An optimiser of ours then relaxed on r²SCAN's forces the forms that might be lowest, and the forms and saddles of the lowest routes, aiming at 0.03 eV/Å, on 4 k-points and with a Gaussian smearing of 0.25 eV. Those runs had no spin. Hops in which atoms pass from site to site in a ring round the cell, or that take an antisite about half its width from the rest of the defect, were left out. Each relaxed hop was traced from end to end, in steps that move no atom by more than about 1 Å, so a short one may have no points but its ends and its top. No frequencies were calculated. Each energy is a single point on 27 k-points, with a search for lower electronic states, extrapolated from a smearing of 0.15 eV. There the program solves a few k-points and interpolates to the rest, and the search's trials take a coarser mesh. The other methods are such single points on r²SCAN's deciding structures, on 27 k-points, scaled to their own volume of Al3Sc: PBEsol (390 eV, lengths × 0.9961) and RPBE (390 eV, lengths × 1.0128). Lengths, charges and moments are r²SCAN's. A route is a chain of hops that carries C on without end, at least partly along the named direction, and its migration barrier is its highest point over that defect's lowest form. Each migration barrier counts from the lowest state in its own cell, so where the interface binds the mover it can have a higher one than the crystal and still carry more.", "known_errors": "In random cases without a gap, a second search, twice as hard and on another potential, changed the easiest direction's value by 0.03 eV on average (2% of the mean value), and by over 0.1 eV in 4 of 32, and the other direction's by 0.02 eV on average (1% of the mean value), and by over 0.1 eV in 3 of 32. In tests, mostly of metals' grain boundaries, a new search in a cell of about twice the area changed the easiest direction's value by 0.15 eV on average (8% of the mean value), and by over 0.1 eV in 7 of 12, and the other direction's by 0.13 eV on average (6% of the mean value), and by over 0.1 eV in 3 of 11. One ordered boundary or interface at 0 K isn't a real one, which is more disordered and has many routes.", "lab_check": "This sort missed its lab check, of activation energies along wires' interfaces. Differences between liners or caps were off by 0.39 eV, or 128% of their measured size. Real liners and caps are often amorphous, and ours are crystals.", "clean_interface": {"method": "r²SCAN", "surface_cells_of_wire_and_partner": [3, 13], "angle_between_their_shortest_lattice_vectors_deg": 16.1, "wire_strain_percent": 0, "partner_principal_strains_percent": [2.7, 2.7], "wire_thickness_A": 14.1, "partner_thickness_A": 8.5, "wire_atoms_in_a_full_layer": 12, "wire_atoms_added_at_the_interface": 0, "wires_outer_layers": [{"atoms": 12, "spacing_from_the_partners_first_layer_A": 2.17}], "pairs_across_the_interface": {"Al-Ru": {"shortest_A": 2.42, "within_3.2_A": {"pairs_per_nm2": 31.1, "mean_A": 2.71}}, "Sc-Ru": {"shortest_A": 2.45, "within_3.79_A": {"pairs_per_nm2": 15.0, "mean_A": 3.11}}}, "work_of_separation_J_m2": 3.97, "work_of_parting_one_layer_within_the_wire_J_m2": 2.54, "found_by": "learned potentials' searches over translations and the number of the wire's formula units, with the lowest forms relaxed in r²SCAN. The orientation and termination were chosen, and the interface was kept sharp."}, "in_the_perfect_crystal": [{"defect": "C as an interstitial", "searched": {"PET-MAD": {"starts": 29, "forms": 3, "paths": 36}, "r²SCAN": {"forms": 3, "paths": 3}}, "forms": [{"form": "A", "C": {"neighbours_A": {"Al": [2.03, 2.03, 2.03, 2.03], "Sc": [2.17, 2.17]}, "next_atom_beyond_those_A": 3.58, "Voronoi_volume_A3": 8.9, "Bader_charge_e": -3.26}, "over_the_lowest_form_eV": {"r²SCAN": 0.0}}, {"form": "B", "C": {"neighbours_A": {"Al": [1.88, 1.88, 2.11, 2.12]}, "next_atom_beyond_those_A": 2.43, "Voronoi_volume_A3": 9.7, "Bader_charge_e": -3.13}, "over_the_lowest_form_eV": {"r²SCAN": 1.51}}], "main_hops": [{"hop": 1, "between_forms": ["B", "B"], "atoms_that_move_A": [["C", 1.8]], "C_at_the_top": {"neighbours_A": {"Al": [1.91, 2.13, 2.17, 2.17, 2.21]}, "next_atom_beyond_those_A": 2.99, "Voronoi_volume_A3": 10.8}, "top_over_its_two_ends_eV": {"r²SCAN": [0.3, 0.3]}, "top_over_the_lowest_form_eV": {"r²SCAN": 1.81}}, {"hop": 2, "between_forms": ["A", "B"], "atoms_that_move_A": [["C", 1.61]], "C_at_the_top": {"neighbours_A": {"Al": [1.87, 1.87, 2.37], "Sc": [2.14, 2.33]}, "next_atom_beyond_those_A": 2.91, "Voronoi_volume_A3": 10.5, "Bader_charge_e": -2.75}, "top_over_its_two_ends_eV": {"r²SCAN": [1.98, 0.47]}, "top_over_the_lowest_form_eV": {"r²SCAN": 1.98}}], "lowest_route_in_any_direction": {"hops_in_a_repeat": 3, "repeat_A": 4.09, "highest_hop": 2, "migration_barrier_eV": {"r²SCAN": 1.98, "PBEsol": 1.91, "RPBE": 1.75}}}], "at_the_interface": [{"defect": "C as an interstitial", "searched": {"PET-MAD": {"starts": 117, "forms": 40, "paths": 476}, "r²SCAN": {"forms": 15, "paths": 11, "further_tops_looked_at": 41}}, "forms": [{"form": "A", "C": {"height_A": -2.34, "neighbours_A": {"Al": [2.0, 2.02, 2.02, 2.05], "Sc": [2.19, 2.22]}, "next_atom_beyond_those_A": 3.52, "Voronoi_volume_A3": 9.1, "Bader_charge_e": -3.22}, "over_the_lowest_form_eV": {"r²SCAN": 0.0}}, {"form": "B", "C": {"height_A": 0.0, "neighbours_A": {"Ru": [1.99, 2.0, 2.04], "Al": [2.05, 2.11], "Sc": [2.26]}, "next_atom_beyond_those_A": 3.24, "Voronoi_volume_A3": 9.4, "Bader_charge_e": -1.7}, "over_the_lowest_form_eV": {"r²SCAN": 0.01}}, {"form": "C", "C": {"height_A": 0.07, "neighbours_A": {"Ru": [1.96, 1.99, 2.03], "Al": [2.01, 2.29], "Sc": [2.18]}, "next_atom_beyond_those_A": 3.12, "Voronoi_volume_A3": 9.0, "Bader_charge_e": -1.58}, "over_the_lowest_form_eV": {"r²SCAN": 0.16}}, {"form": "D", "C": {"height_A": -0.08, "neighbours_A": {"Ru": [1.98, 2.01, 2.06], "Al": [2.05, 2.07], "Sc": [2.19]}, "next_atom_beyond_those_A": 3.26, "Voronoi_volume_A3": 9.2, "Bader_charge_e": -1.67}, "over_the_lowest_form_eV": {"r²SCAN": 0.48}}, {"form": "E", "C": {"height_A": -0.07, "neighbours_A": {"Ru": [1.96, 1.99, 2.1], "Al": [1.98, 2.16], "Sc": [2.18]}, "next_atom_beyond_those_A": 3.17, "Voronoi_volume_A3": 9.0}, "over_the_lowest_form_eV": {"r²SCAN": 0.59}}, {"form": "F", "C": {"height_A": 0.04, "neighbours_A": {"Ru": [1.93, 1.98, 2.08], "Al": [1.99, 2.05], "Sc": [2.53]}, "next_atom_beyond_those_A": 3.09, "Voronoi_volume_A3": 9.2, "Bader_charge_e": -1.76}, "atoms_between_sites": ["Al", "C"], "host_atoms_well_off_their_sites": 1, "over_the_lowest_form_eV": {"r²SCAN": 0.74}}], "main_hops": [{"hop": 1, "between_forms": ["F", "E"], "atoms_that_move_A": [["C", 1.55]], "C_at_the_top": {"height_A": 0.07, "neighbours_A": {"Ru": [1.89, 1.95], "Al": [1.98]}, "next_atom_beyond_those_A": 2.22, "Voronoi_volume_A3": 9.6, "Bader_charge_e": -1.64}, "top_over_its_two_ends_eV": {"r²SCAN": [0.32, 0.47]}, "top_over_the_lowest_form_eV": {"r²SCAN": 1.07}}, {"hop": 2, "between_forms": ["D", "F"], "atoms_that_move_A": [["C", 1.96]], "C_at_the_top": {"height_A": 0.0, "neighbours_A": {"Ru": [1.92, 1.95], "Al": [2.0, 2.1]}, "next_atom_beyond_those_A": 2.45, "Voronoi_volume_A3": 9.7, "Bader_charge_e": -1.7}, "top_over_its_two_ends_eV": {"r²SCAN": [0.83, 0.56]}, "top_over_the_lowest_form_eV": {"r²SCAN": 1.3}}, {"hop": 3, "between_forms": ["B", "C"], "atoms_that_move_A": [["C", 2.85]], "C_at_the_top": {"height_A": -0.23, "neighbours_A": {"Al": [1.94, 2.1, 2.18], "Ru": [1.96, 2.14, 2.16]}, "next_atom_beyond_those_A": 3.12, "Voronoi_volume_A3": 9.6, "Bader_charge_e": -1.95}, "top_over_its_two_ends_eV": {"r²SCAN": [1.34, 1.19]}, "top_over_the_lowest_form_eV": {"r²SCAN": 1.35}}, {"hop": 4, "between_forms": ["C", "E"], "atoms_that_move_A": [["C", 3.88]], "C_at_the_top": {"height_A": 1.25, "neighbours_A": {"Ru": [1.85, 1.85, 2.01, 2.11], "Al": [2.26]}, "next_atom_beyond_those_A": 2.69, "Voronoi_volume_A3": 9.4, "Bader_charge_e": -0.91}, "top_over_its_two_ends_eV": {"r²SCAN": [1.4, 0.96]}, "top_over_the_lowest_form_eV": {"r²SCAN": 1.55}}], "lowest_route_along_[10-1]": {"hops_in_a_repeat": 7, "repeat_A": {"[10-1]": 8.67, "[-12-1]": 5.01}, "highest_hop": 4, "migration_barrier_eV": {"r²SCAN": 1.55, "PBEsol": 1.63, "RPBE": 1.41}}, "lowest_route_along_[-12-1]": {"hops_in_a_repeat": 7, "repeat_A": {"[10-1]": 8.67, "[-12-1]": 5.01}, "highest_hop": 4, "migration_barrier_eV": {"r²SCAN": 1.55, "PBEsol": 1.63, "RPBE": 1.41}}}], "result": {"in the perfect crystal": {"migration_barrier_eV": {"r²SCAN": 1.98, "PBEsol": 1.91, "RPBE": 1.75}}, "along [10-1]": {"migration_barrier_eV": {"r²SCAN": 1.55, "PBEsol": 1.63, "RPBE": 1.41}}, "along [-12-1]": {"migration_barrier_eV": {"r²SCAN": 1.55, "PBEsol": 1.63, "RPBE": 1.41}}, "segregation_energy_eV_negative_if_bound": {"r²SCAN": -0.53, "PBEsol": -0.65, "RPBE": -0.54}, "easiest_top_over_the_lowest_state_in_the_perfect_crystal_eV": {"r²SCAN": 1.03, "PBEsol": 0.98, "RPBE": 0.87}, "easiest_direction_less_the_perfect_crystal_eV": {"r²SCAN": -0.42, "PBEsol": -0.28, "RPBE": -0.34}, "agreement": "The methods agree on the sign. In r²SCAN, PBEsol and RPBE the migration barrier is lower along the interface. They span 0.14 eV, or 33% of the largest.", "with_the_segregation_energy_counted": {"about": "That difference plus the segregation energy is the change in the activation energy of the flux that this defect carries, while it's dilute and in equilibrium with the perfect crystal. A strongly bound one soon fills its sites, and then gains less. Another defect may carry more.", "easiest_direction_less_the_perfect_crystal_eV": {"r²SCAN": -0.95, "PBEsol": -0.93, "RPBE": -0.89}, "agreement": "The methods agree on the sign. In r²SCAN, PBEsol and RPBE that flux has a lower activation energy along the interface. They span 0.06 eV, or 6% of the largest."}, "log10_rates": {"about": "The common logarithm of (kT/h) exp(−E/kT), per second, with that migration barrier as E. The prefactor is assumed, and entropies and correlation are left out, so it may be off by a few powers of ten. It's for a defect that is already there.", "at_100_C": {"easiest direction": {"r²SCAN": -8.0, "PBEsol": -9.1, "RPBE": -6.2, "spread": 2.9}, "perfect crystal": {"r²SCAN": -13.9, "PBEsol": -12.9, "RPBE": -10.7, "spread": 3.2}}, "at_400_C": {"easiest direction": {"r²SCAN": 1.5, "PBEsol": 0.9, "RPBE": 2.6, "spread": 1.7}, "perfect crystal": {"r²SCAN": -1.7, "PBEsol": -1.2, "RPBE": 0.0, "spread": 1.7}}}}, "structures": {"of": "C as an interstitial, at the interface, relaxed in r²SCAN", "cell_A": [[8.6688, 5.0049, 0.0], [-8.6688, 5.0049, 0.0], [0.0, 0.0, 22.5399]], "interface_at_z_A": 11.27, "symbols": "Sc Al Al Al Sc Al Al Al Sc Al Al Al Ru Ru Ru Ru Ru Ru Ru Ru Ru Ru Ru Ru Ru Sc Al Al Al Sc Al Al Al Sc Al Al Al Sc Al Al Al Sc Al Al Al Sc Al Al Al Sc Al Al Al Sc Al Al Al Sc Al Al Al Sc Al Al Al Sc Al Al Al Sc Al Al Al Sc Al Al Al Sc Al Al Al Sc Al Al Al Ru Ru Ru Ru Ru Ru Ru Ru Ru Ru Ru Ru Ru Ru Ru Ru Ru Ru Ru Ru Ru Ru Ru Ru Ru Ru Ru Ru Ru Ru Ru Ru Ru Ru Ru Ru Ru Ru Ru C", "lowest_form_A": [[7.65, 5.26, 20.9], [0.63, 2.82, 20.7], [1.9, 0.29, 20.7], [6.41, -2.28, 20.7], [4.94, 0.14, 20.9], [6.25, 2.61, 20.84], [7.94, 0.26, 20.84], [3.46, 2.65, 20.7], [2.06, 5.36, 20.9], [3.43, 7.84, 20.7], [4.82, 5.2, 20.7], [0.46, 7.9, 20.84], [0.11, 9.89, 18.63], [6.02, 5.8, 18.59], [6.72, 3.17, 18.53], [3.34, 6.51, 18.59], [3.98, 3.91, 18.59], [4.71, 1.31, 18.63], [0.72, 7.21, 18.53], [1.17, 4.57, 18.63], [2.0, 1.92, 18.66], [2.73, -0.8, 18.59], [7.22, 0.38, 18.53], [7.95, -2.36, 18.59], [5.3, -1.54, 18.59], [1.99, 8.59, 0.65], [3.41, 1.06, 0.64], [4.87, -1.46, 0.66], [0.54, 1.07, 0.64], [7.76, -1.46, 0.65], [0.53, 6.09, 0.67], [1.98, 3.56, 0.63], [6.33, 1.05, 0.67], [4.84, 3.56, 0.65], [6.29, 6.07, 0.66], [7.73, 3.55, 0.67], [3.44, 6.08, 0.67], [4.85, 6.88, 3.0], [6.3, -0.63, 3.02], [7.74, -3.13, 3.02], [3.4, -0.63, 3.02], [1.97, 1.87, 3.0], [3.41, 4.37, 3.02], [4.85, 1.88, 3.02], [0.51, 4.37, 3.01], [7.73, 1.88, 3.02], [0.52, 9.38, 3.02], [1.96, 6.89, 3.03], [6.28, 4.38, 3.04], [7.72, 5.21, 5.41], [0.52, 2.69, 5.35], [1.95, 0.17, 5.38], [6.28, -2.31, 5.34], [4.83, 0.18, 5.4], [6.27, 2.71, 5.39], [7.72, 0.2, 5.35], [3.4, 2.69, 5.39], [1.93, 5.18, 5.38], [3.39, 7.67, 5.38], [4.82, 5.21, 5.39], [0.51, 7.7, 5.38], [1.92, 8.48, 7.76], [3.39, 0.97, 7.79], [4.77, -1.52, 7.73], [0.48, 1.0, 7.74], [7.76, -1.45, 7.69], [0.5, 6.01, 7.74], [1.97, 3.51, 7.75], [6.22, 1.01, 7.74], [4.85, 3.51, 7.78], [6.27, 6.02, 7.77], [7.72, 3.53, 7.78], [3.33, 5.95, 7.72], [4.62, 6.65, 10.12], [5.99, -0.71, 10.17], [7.62, -2.88, 10.21], [3.07, -0.79, 10.27], [1.86, 1.83, 10.06], [3.57, 4.04, 10.29], [4.77, 1.65, 10.25], [0.46, 4.33, 10.26], [7.64, 1.74, 10.04], [0.43, 9.39, 10.22], [1.79, 6.63, 10.23], [6.46, 4.32, 10.21], [7.52, -3.97, 12.34], [4.95, 6.98, 12.52], [5.46, 4.29, 12.42], [2.31, 7.74, 12.38], [2.85, 5.11, 12.35], [3.53, 2.36, 12.35], [8.17, 3.44, 12.33], [0.26, 5.82, 12.33], [0.87, 3.04, 12.35], [1.6, 0.35, 12.33], [6.23, 1.58, 12.35], [6.98, -1.14, 12.37], [4.35, -0.36, 12.3], [0.05, -0.02, 14.43], [6.02, 5.76, 14.49], [6.65, 3.1, 14.44], [3.33, 6.56, 14.48], [3.95, 3.86, 14.46], [4.66, 1.19, 14.44], [0.69, 7.33, 14.42], [1.31, 4.59, 14.44], [2.0, 1.92, 14.45], [2.72, -0.74, 14.44], [7.34, 0.41, 14.43], [8.01, -2.36, 14.44], [5.37, -1.48, 14.48], [7.6, -3.89, 16.52], [4.9, 6.94, 16.52], [5.54, 4.25, 16.52], [2.24, 7.72, 16.52], [2.83, 4.99, 16.52], [3.54, 2.33, 16.53], [8.26, 3.46, 16.48], [0.2, 5.76, 16.47], [0.88, 3.05, 16.52], [1.59, 0.39, 16.52], [6.22, 1.58, 16.48], [6.9, -1.16, 16.51], [4.24, -0.32, 16.52], [-2.52, 2.66, 8.93]], "top_of_the_easiest_route_A": [[7.65, 5.26, 20.9], [0.63, 2.82, 20.7], [1.9, 0.29, 20.7], [6.41, -2.28, 20.7], [4.94, 0.14, 20.9], [6.25, 2.61, 20.84], [7.94, 0.26, 20.84], [3.46, 2.65, 20.7], [2.06, 5.36, 20.9], [3.43, 7.84, 20.7], [4.82, 5.2, 20.7], [0.46, 7.9, 20.84], [0.11, 9.89, 18.63], [6.02, 5.8, 18.59], [6.72, 3.17, 18.53], [3.34, 6.51, 18.59], [3.98, 3.91, 18.59], [4.71, 1.31, 18.63], [0.72, 7.21, 18.53], [1.17, 4.57, 18.63], [2.0, 1.92, 18.66], [2.73, -0.8, 18.59], [7.22, 0.38, 18.53], [7.95, -2.36, 18.59], [5.3, -1.54, 18.59], [2.0, 8.61, 0.65], [3.43, 1.08, 0.63], [4.89, -1.44, 0.66], [0.55, 1.09, 0.63], [7.78, -1.44, 0.65], [0.55, 6.11, 0.67], [2.0, 3.58, 0.63], [6.35, 1.07, 0.67], [4.86, 3.58, 0.65], [6.3, 6.09, 0.66], [7.75, 3.57, 0.67], [3.46, 6.11, 0.66], [4.88, 6.92, 3.01], [6.34, -0.59, 3.02], [7.77, -3.08, 3.01], [3.43, -0.59, 3.01], [1.99, 1.91, 2.99], [3.44, 4.41, 3.01], [4.88, 1.92, 3.01], [0.55, 4.41, 3.01], [7.77, 1.92, 3.01], [0.55, 9.42, 3.0], [1.99, 6.93, 3.02], [6.32, 4.41, 3.02], [7.77, 5.26, 5.37], [0.54, 2.75, 5.37], [1.98, 0.24, 5.36], [6.32, -2.25, 5.38], [4.87, 0.24, 5.37], [6.32, 2.76, 5.36], [7.76, 0.23, 5.35], [3.44, 2.75, 5.36], [2.0, 5.24, 5.37], [3.43, 7.74, 5.37], [4.89, 5.25, 5.37], [0.55, 7.75, 5.35], [1.96, 8.55, 7.72], [3.43, 1.05, 7.72], [4.84, -1.43, 7.75], [0.51, 1.09, 7.74], [7.75, -1.38, 7.75], [0.56, 6.07, 7.67], [2.01, 3.6, 7.74], [6.27, 1.06, 7.68], [4.92, 3.58, 7.73], [6.34, 6.12, 7.75], [7.77, 3.62, 7.69], [3.45, 6.05, 7.74], [4.87, 6.9, 10.11], [6.11, -0.46, 10.18], [7.8, -2.88, 10.17], [3.21, -0.71, 10.2], [2.0, 1.89, 10.01], [3.66, 4.24, 10.2], [4.86, 1.89, 10.2], [0.55, 4.38, 10.28], [7.72, 1.9, 9.9], [0.56, 9.38, 10.2], [1.96, 6.73, 10.12], [6.54, 4.51, 10.19], [7.39, -3.94, 12.34], [4.88, 6.96, 12.57], [5.41, 4.25, 12.38], [2.37, 7.77, 12.37], [2.81, 5.12, 12.28], [3.55, 2.29, 12.33], [8.05, 3.59, 12.32], [0.26, 6.22, 12.02], [0.76, 2.69, 12.27], [1.66, 0.26, 12.3], [6.22, 1.58, 12.3], [6.9, -1.24, 12.36], [4.34, -0.36, 12.33], [0.03, -0.0, 14.42], [5.98, 5.74, 14.5], [6.63, 3.09, 14.41], [3.29, 6.54, 14.5], [3.92, 3.86, 14.44], [4.66, 1.19, 14.44], [0.66, 7.37, 14.42], [1.26, 4.55, 14.47], [2.01, 1.87, 14.46], [2.72, -0.74, 14.46], [7.36, 0.41, 14.4], [7.97, -2.38, 14.47], [5.35, -1.5, 14.5], [7.59, -3.9, 16.52], [4.88, 6.93, 16.52], [5.52, 4.22, 16.52], [2.23, 7.71, 16.52], [2.82, 4.98, 16.54], [3.54, 2.33, 16.53], [8.24, 3.47, 16.47], [0.2, 5.76, 16.46], [0.86, 3.03, 16.54], [1.58, 0.38, 16.54], [6.22, 1.57, 16.47], [6.89, -1.16, 16.52], [4.24, -0.32, 16.53], [9.48, -0.48, 12.52]]}, "run_times": ["search for forms and paths on the learned potential PET-MAD (125 atoms): 4,823 s on 16 vCPUs (AMD EPYC).", "r²SCAN relaxations of forms, paths and saddles in the DFT code, 47 runs (109 to 125 atoms): 82 to 3,087 s each on 8 vCPUs (AMD EPYC, AMD EPYC 9755, Intel Xeon, Intel Xeon 6975P-C).", "search for forms and paths on the learned potential PET-MAD, 20 runs (109 to 125 atoms): 2 to 1,673 s each on 8 vCPUs (AMD EPYC, Intel Xeon).", "r²SCAN single point, with a search for lower electronic states, in the DFT code, 10 runs (125 atoms): 32 to 47 s each on one H100.", "PBEsol stresses of the perfect crystal, for its lattice, in the DFT code (4 atoms): 5 s on 16 vCPUs (AMD EPYC).", "PBEsol single point, with a search for lower electronic states, in the DFT code, 3 runs (125 atoms): 17 to 18 s each on one H100.", "RPBE stresses of the perfect crystal, for its lattice, in the DFT code (4 atoms): 5 s on 16 vCPUs (AMD EPYC).", "RPBE single point, with a search for lower electronic states, in the DFT code, 3 runs (125 atoms): 18 to 32 s each on one H100.", "r²SCAN single point, with a search for lower electronic states, in the DFT code (124 atoms): 32 s on one H200.", "PBEsol single point, with a search for lower electronic states, in the DFT code (124 atoms): 217 s on 16 vCPUs (Intel Xeon).", "RPBE single point, with a search for lower electronic states, in the DFT code (124 atoms): 314 s on 16 vCPUs (Intel Xeon 6975P-C).", "r²SCAN single point, with a search for lower electronic states, in the DFT code, 5 runs (108 to 109 atoms): 203 to 838 s each on 8 vCPUs (AMD EPYC, Intel Xeon).", "PBEsol single point, with a search for lower electronic states, in the DFT code, 3 runs (108 to 109 atoms): 102 to 119 s each on 8 vCPUs (AMD EPYC, AMD EPYC 9755).", "RPBE single point, with a search for lower electronic states, in the DFT code, 3 runs (108 to 109 atoms): 113 to 148 s each on 8 vCPUs (AMD EPYC, AMD EPYC 9755)."]}